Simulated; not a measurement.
{"series": "Adsorption of WF6 on monoclinic ZrO₂(-111)", "what_changes": "how the surface is ended", "about": "These values are gathered from the members' own records, and the series may have further members that aren't given here. A pair of members is compared in the methods that have both. The methods disagree on it if two put it in opposite orders, each by more than any stated margin, and it's otherwise too close to tell if one is within that margin. Signs are counted likewise. A percentage is null where the mean size is within the margin. Agreement between methods doesn't show that they're right.", "quantities": [{"quantity": "adsorption energy, in eV", "methods_and_checks": ["Plane-wave PAW DFT, with one adsorbate in a periodic slab's cell. A learned potential proposed the poses, r²SCAN+rVV10 relaxed the best, and the other functionals took its lowest structure, which they relaxed again on metals and left as it was elsewhere, so another form may be lower in them. Each value is for the lowest structure found in which the adsorbate stays whole, counted from the clean slab and the free adsorbate, and is negative for binding. A member that reacted in every start, or in effect in its lowest structure, is missing. Reactions weren't searched for and no barrier was calculated, so a member with no remark on a lower product may be only metastable too. Members can also differ in their cell, as each one's coverage shows, and unlike surfaces in their slab's thickness and in how fully they're ended."], "members": [{"member": "bare monoclinic ZrO₂(-111)", "note": "0.8 per nm²; W bonded to the surface's O at 1.86 Å; the search also met a lower product of a reaction, at -2.79 eV in r²SCAN+rVV10; its class is unchecked against measurements", "r²SCAN+rVV10": -2.63, "rev-vdW-DF2": -2.03, "RPBE-D3": -1.51, "HSE06-D3": -2.67, "ωB97M-V": -2.69}, {"member": "fluorinated monoclinic ZrO₂(-111), with 18.0 F per nm²", "note": "0.8 per nm²; F bonded to the surface's Zr at 2.47 Å; counted from a metastable form of the clean slab; its class is unchecked against measurements", "r²SCAN+rVV10": -0.51, "rev-vdW-DF2": -0.28, "RPBE-D3": -0.18, "HSE06-D3": -0.53, "ωB97M-V": -0.51}, {"member": "hydroxylated monoclinic ZrO₂(-111), with 4.5 bridging OH per nm²", "note": "0.8 per nm²; W bonded to the surface's O at 1.96 Å, hydrogen-bonded, with 1 Zr–O bond of the slab opened; its class is unchecked against measurements", "r²SCAN+rVV10": -2.86, "rev-vdW-DF2": -2.19, "RPBE-D3": -1.52, "HSE06-D3": -2.88, "ωB97M-V": -2.94}, {"member": "hydroxylated monoclinic ZrO₂(-111), with 2.3 terminal OH, 2.3 bridging OH and 2.3 H₂O per nm²", "note": "0.8 per nm²; W bonded to the surface's O at 1.93 Å, hydrogen-bonded, with 1 W–F bond much stretched, with 1 Zr–O bond of the slab opened, reaching below the outermost atoms; its class is unchecked against measurements; its own record has a doubt", "r²SCAN+rVV10": -2.78, "rev-vdW-DF2": -2.06, "RPBE-D3": -1.38, "HSE06-D3": -2.65, "ωB97M-V": -2.83}], "agreement": {"margin": 0.05, "all methods": {"on_each_member's_sign": {"agree": 4, "disagree": 0}, "on_each_pair's_order": {"agree": 4, "disagree": 1, "too_close_to_tell": 1}}, "rev-vdW-DF2 against r²SCAN+rVV10": {"on_each_member's_sign": {"agree": 4, "disagree": 0}, "on_each_pair's_order": {"agree": 5, "disagree": 0, "too_close_to_tell": 1}, "mean_difference": 0.555, "mean_absolute_difference_as_percent_of_the_mean_size": 25.3, "mean_absolute_difference_in_changes_between_members_as_percent_of_their_mean_size": 21.4}, "RPBE-D3 against r²SCAN+rVV10": {"on_each_member's_sign": {"agree": 4, "disagree": 0}, "on_each_pair's_order": {"agree": 4, "disagree": 1, "too_close_to_tell": 1}, "mean_difference": 1.05, "mean_absolute_difference_as_percent_of_the_mean_size": 47.7, "mean_absolute_difference_in_changes_between_members_as_percent_of_their_mean_size": 47.6}, "HSE06-D3 against r²SCAN+rVV10": {"on_each_member's_sign": {"agree": 4, "disagree": 0}, "on_each_pair's_order": {"agree": 5, "disagree": 0, "too_close_to_tell": 1}, "mean_difference": 0.0125, "mean_absolute_difference_as_percent_of_the_mean_size": 2.4, "mean_absolute_difference_in_changes_between_members_as_percent_of_their_mean_size": 7.1}, "ωB97M-V against r²SCAN+rVV10": {"on_each_member's_sign": {"agree": 4, "disagree": 0}, "on_each_pair's_order": {"agree": 6, "disagree": 0}, "mean_difference": -0.0475, "mean_absolute_difference_as_percent_of_the_mean_size": 2.2, "mean_absolute_difference_in_changes_between_members_as_percent_of_their_mean_size": 3.5}}}]}